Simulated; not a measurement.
{"property": "nucleation of a metal on a surface: a small cluster, flat against heaped", "metal": "Ru", "atoms": 6, "substrate": "α-cristobalite SiO₂(101) with 4.9 NH₂ per nm²", "series": ["Ru clusters on α-cristobalite SiO₂(101) with 4.9 NH₂ per nm², by the number of atoms", "Clusters of 6 atoms on α-cristobalite SiO₂(101) with 4.9 NH₂ per nm², by the metal", "Clusters of 6 Ru atoms, by the substrate"], "slab": "The slab was cut from the bulk crystal, with two sheets of tetrahedra. Its lowest layers are held at the bulk's places, and their cut bonds are capped with H. Its top was annealed with the learned potential PET-MAD-S 1.6, and r²SCAN+rVV10 then chose among several forms. Its cell has 120 atoms. Its top sheet keeps the crystal's tilts. So a structure in which the slab's atoms have moved far can count some of that gain as binding.", "method": "Plane-wave PAW DFT, with a dipole correction, a 2×2 k-mesh and 0.03 eV of Gaussian smearing, from which the energies are extrapolated to none. r²SCAN+rVV10 (cutoff 570 eV) chose the structures. PBEsol (510 eV) and rev-vdW-DF2 (510 eV) relaxed those again wherever they give a value, with no wider search. All are on r²SCAN+rVV10's lattice. HSE06+D3(BJ) (510 eV) gives single points on r²SCAN+rVV10's structures. In the DFT code each final energy had a search for lower electronic states with collinear spins, which doesn't try every magnetic order. There is no spin–orbit, zero-point or thermal term, and no vibrations were calculated. The free atom is in each method's lowest state, which needn't be the real atom's.", "search": "The learned potentials PET-MAD-S v1.6.0 and PET-OMat-S v1.0.0 (with D3) and a third one relaxed 694 random, grown and altered starts, some of them as deep as the lone adatom, and any that split or came within 4.3 Å of its periodic image was dropped. r²SCAN+rVV10 at 450 eV on a 1×1 k-mesh shifted off Γ began to relax 38 of their low structures, and went on with 10, of which 3 had the full settings. A potential also chose some of the relaxations' steps, but every structure here ends on DFT's own forces (at most 0.06 eV/Å, or 0.08 in the other relaxed methods).", "definitions": "A cluster is heaped if an atom sits on top of others, or stands over 1.2 Å above one and clearly further from the slab, so an upright one counts. Any other is called flat, and can be tilted, puckered or even three-dimensional. Either may be a saddle. One under which a bond of the slab has parted counts apart, as reacted. Reactions, alloying and defects weren't searched for. But for their difference, the energies are of the lower of flat and heaped, and a positive binding is a gain.", "known_errors": "This method missed our own marks against measurements. In r²SCAN+rVV10, dimers' binding on metals had a median error of 47% (0.09 eV; always guessing the measured median gives 34%), too strong in 6 of 14, with the right sign in 10 of 11 changes over 0.1 eV. Lone atoms' binding, nearly all on metals, had a median error of 26% (0.53 eV; always guessing the measured median gives 15%), too strong in 21 of 26, with the right sign in 48 of 62 changes over 0.1 eV. Whether the flat cluster of six is the lower gave the observed wetting in 50 of 59 pairs, and wrongly said 'wets' in 9 and 'does not wet' in 0, while guessing that metals alone are wetted gets 50. No nitride, silica or passivated face was among these. A search of twice the effort from another seed, on 25 random pairs of this sort, ended over 0.1 eV lower for 8 of 129 structures and as much higher for 1 (by at most 1.2 eV, or 11% of that one's binding against free atoms). It found 6 forms that the first hadn't, and missed 3. With a denser mesh (and a metal one layer thicker) or a wider sheet, the binding per atom of 12 clusters of four against free atoms moved by at most 0.09 eV (2%). Heaped less flat moved by at most 0.11 eV (10% of its mean size), but for one case whose new search missed the lowest heap, by 2.0 eV.", "doubts": ["Some of these results are doubtful; see the notes after them."], "note": "Its flat form's atoms differ in height by 1.5 Å, so that form isn't a level layer.", "energies_eV": {"heaped less flat, for the whole cluster (positive if flat is lower)": {"r²SCAN+rVV10": -5.09, "rev-vdW-DF2": -5.43, "HSE06+D3(BJ)": -4.23}, "binding per atom, against lone adatoms": {"r²SCAN+rVV10": 1.92, "PBEsol": 1.64, "rev-vdW-DF2": 1.88, "HSE06+D3(BJ)": 1.52}, "binding of the last atom, against a lone adatom": {"r²SCAN+rVV10": 2.78, "PBEsol": 1.99, "rev-vdW-DF2": 2.65}, "energy per atom over the bulk metal": {"r²SCAN+rVV10": 2.92, "PBEsol": 3.01, "rev-vdW-DF2": 2.85}, "binding per atom, against free atoms": {"r²SCAN+rVV10": 3.75, "PBEsol": 4.76, "rev-vdW-DF2": 4.31, "HSE06+D3(BJ)": 3.07}, "binding against two clusters, of 4 and 2 atoms": {"r²SCAN+rVV10": 4.4, "PBEsol": 4.87, "rev-vdW-DF2": 4.78, "HSE06+D3(BJ)": 3.52}, "binding against two clusters, of 3 and 3 atoms": {"r²SCAN+rVV10": 5.09, "PBEsol": 5.07, "rev-vdW-DF2": 6.15}}, "agreement_on_the_sign": {"heaped less flat, for the whole cluster (positive if flat is lower)": "all 3 methods agree", "binding per atom, against lone adatoms": "all 4 methods agree"}, "changes_of_form": ["In PBEsol the flat cluster reacted with the surface.", "Of the flat structures that r²SCAN+rVV10 followed, 13 became heaped and 1 reacted with the surface. So the one that is given may be barely stable, or a saddle."], "structures_in_r²SCAN+rVV10": {"surface_cell_ang": [[12.86, 0.0], [-2.05, 12.69]], "flat": {"shape": "three-dimensional", "raised_atoms": 0, "distances_between_neighbours_ang": [2.22, 2.27, 2.31, 2.46, 2.49, 2.55, 2.69], "each_atom's_nearest_in_the_slab_ang": ["N 2.02, H 2.09", "N 2.12", "N 2.10, O 2.23, H 2.27", "O 2.28, Si 2.61", "N 2.21", "O 2.26"], "heights_over_the_clean_slab's_highest_atom_but_H_ang": [0.38, 0.31, -0.62, 0.03, 0.87, 0.7], "largest_move_of_a_slab_atom_but_H_ang": 1.3, "bader_charge_e": 0.15, "atoms'_Hirshfeld_moments_muB": [0.9, 0.2, -0.5, 1.2, 1.8, 2.2], "moment_of_the_cell_muB": 6.0, "highest_filled_and_lowest_empty_level_on_the_mesh_from_the_vacuum_eV": [-3.61, -2.93], "binding_within_the_cluster_lifted_off_and_frozen_eV": 14.53, "binding_of_that_frozen_cluster_to_the_slab_eV": 2.89, "distance_to_its_periodic_image_ang": 7.8, "atoms_from_its_middle_ang": ["Ru -2.67 0.50 0.10", "Ru -1.06 -1.40 0.03", "Ru 0.09 -3.13 -0.90", "Ru -0.01 0.63 -0.24", "Ru 1.29 2.67 0.59", "Ru 2.36 0.73 0.42"], "nearest_slab_atoms_ang": ["N -2.60 2.51 0.28", "H -3.61 -1.04 -0.95", "N 1.91 -2.32 -0.24", "N -3.02 -1.87 -0.64", "N 2.54 4.08 -0.57", "O -1.61 -3.98 -2.07", "O 2.76 -0.16 -1.62", "H 1.38 -4.77 -0.02", "O 0.32 -0.03 -2.40", "Si -2.30 2.08 -1.57", "Si 1.33 -1.17 -1.58", "H -3.49 2.93 0.56", "H -1.83 2.88 0.81", "H 3.39 4.16 -0.01", "H 1.90 -1.98 0.71", "H 2.75 -2.86 -0.42", "H 2.12 5.01 -0.59", "H -3.61 -2.45 -0.04", "O 1.79 -2.09 -2.93", "Si -2.50 -2.59 -2.19", "N 1.69 -5.65 -0.46", "O -1.01 3.14 -1.68", "N -5.75 0.90 -0.58", "O -2.00 1.17 -2.97", "O 1.93 -4.73 -3.03", "Si -1.05 -0.08 -3.28", "O -1.88 -1.49 -3.18", "Si 2.82 3.50 -2.23", "Si 1.38 -5.95 -2.13", "O 3.78 2.21 -2.22", "H -5.67 1.90 -0.41", "Si 3.70 0.64 -2.67"]}, "heaped": {"shape": "three-dimensional", "raised_atoms": 3, "distances_between_neighbours_ang": [2.24, 2.25, 2.25, 2.32, 2.34, 2.36, 2.36, 2.4, 2.41, 3.23, 3.23, 3.24, 3.24, 3.3], "each_atom's_nearest_in_the_slab_ang": ["N 4.04", "N 2.21", "H 3.78", "N 2.37, O 2.61, H 2.62", "N 2.24, H 2.56", "N 4.06"], "heights_over_the_clean_slab's_highest_atom_but_H_ang": [3.25, 1.01, 3.27, 1.03, 1.04, 3.28], "largest_move_of_a_slab_atom_but_H_ang": 0.49, "bader_charge_e": -0.15, "atoms'_Hirshfeld_moments_muB": [0.9, 0.1, 1.7, 0.2, 0.1, 0.9], "moment_of_the_cell_muB": 4.0, "highest_filled_and_lowest_empty_level_on_the_mesh_from_the_vacuum_eV": [-3.55, -3.01], "binding_within_the_cluster_lifted_off_and_frozen_eV": 19.07, "binding_of_that_frozen_cluster_to_the_slab_eV": 3.44, "distance_to_its_periodic_image_ang": 10.6, "atoms_from_its_middle_ang": ["Ru -0.37 1.30 1.11", "Ru -0.29 1.32 -1.14", "Ru -1.01 -0.97 1.12", "Ru -0.96 -0.99 -1.12", "Ru 1.35 -0.31 -1.11", "Ru 1.28 -0.35 1.13"], "nearest_slab_atoms_ang": ["N -0.80 2.93 -2.57", "N 3.12 -0.30 -2.48", "N -2.31 -2.74 -1.96", "H 3.31 0.70 -2.41", "O -1.02 -1.35 -3.70", "H -1.67 -3.46 -1.64", "H -1.73 3.23 -2.26", "H 3.86 -0.78 -1.97", "H -0.18 3.71 -2.39", "H 2.18 2.56 -1.81", "H -3.20 -2.82 -1.49", "Si -2.30 -2.33 -3.64", "O 0.12 0.99 -4.33", "Si -0.82 2.29 -4.20"]}}, "states_in_HSE06+D3(BJ)": {"flat": {"moment_of_the_cell_muB": 6.0, "highest_filled_and_lowest_empty_level_on_the_mesh_from_the_vacuum_eV": [-3.81, -2.48]}, "heaped": {"moment_of_the_cell_muB": 2.0, "highest_filled_and_lowest_empty_level_on_the_mesh_from_the_vacuum_eV": [-3.7, -2.44]}, "clean slab": {"band_edges_from_the_vacuum_on_a_2x2_mesh_through_Gamma_eV": [-6.7, -0.61]}, "D3's_part_of_heaped_less_flat_which_can_jump_with_coordination_eV": 0.95}, "lone_adatom": {"binding_against_the_free_atom_eV": {"r²SCAN+rVV10": 1.83, "PBEsol": 3.12, "rev-vdW-DF2": 2.43, "HSE06+D3(BJ)": 1.55}, "in_r²SCAN+rVV10": {"each_atom's_nearest_in_the_slab_ang": ["N 2.09, N 2.18, N 2.23, O 2.27, Si 2.37"], "heights_over_the_clean_slab's_highest_atom_but_H_ang": [-0.62], "largest_move_of_a_slab_atom_but_H_ang": 0.5, "bader_charge_e": 0.01, "atoms'_Hirshfeld_moments_muB": [0.0], "moment_of_the_cell_muB": 0.0, "highest_filled_and_lowest_empty_level_on_the_mesh_from_the_vacuum_eV": [-2.27, -0.69]}}, "free_atom's_unpaired_electrons": {"r²SCAN+rVV10": 4.0, "PBEsol": 4.0, "rev-vdW-DF2": 4.0, "HSE06+D3(BJ)": 4.0}, "bulk_metal_cohesive_energy_eV": {"r²SCAN+rVV10": 6.67, "PBEsol": 7.77, "rev-vdW-DF2": 7.16}, "clean_slab_in_r²SCAN+rVV10": {"band_edges_from_the_vacuum_on_a_2x2_mesh_through_Gamma_eV": [-5.94, -0.5]}, "other_runs": "Those of the lone adatom, the clean slab and the other references are in this pair's record of two atoms, and each smaller cluster's in its own.", "notes_on_the_results": {"doubts": ["Under the lone adatom, a slab atom over 4.5 Å away moved by 1.7 Å, so its energy may include a change of the surface itself.", "The lone adatom lies 0.6 Å below the slab's highest atom but H, and so in the surface or a hollow of it.", "Under the flat cluster of 5, a slab atom over 4.5 Å away moved by 0.4 Å, so its energy may include a change of the surface itself.", "Under the heaped cluster of 5, a slab atom over 4.5 Å away moved by 1.6 Å, so its energy may include a change of the surface itself.", "An atom of the heaped cluster of 5 lies 1.1 Å below the slab's highest atom but H, and so in the surface or a hollow of it.", "An atom of the flat cluster lies 0.6 Å below the slab's highest atom but H, and so in the surface or a hollow of it.", "Under the heaped cluster, a slab atom over 4.5 Å away moved by 0.9 Å, so its energy may include a change of the surface itself.", "In r²SCAN+rVV10 the lone adatom has sunk into the surface, while 6 of the 6 atoms of the cluster that the energies use lie over 1.5 Å higher. So its bindings against lone adatoms include the cost of bringing those up, and don't say how atoms bind when they meet on top of the surface.", "The flat cluster lies down in the surface or beneath it, and the heaped one higher, so heaped less flat compares two places, and isn't a preference of shape.", "The lowest cluster of 5 lies at another depth than this size's, by over 1.5 Å. So a binding that counts from such a one includes a change of place, and can be large and of either sign.", "With 2, 3 and 4 Ru a reacted structure lies lower in r²SCAN+rVV10, so the intact ones that the energies use are only metastable.", "The program questioned the state or energy of the lone adatom in HSE06+D3(BJ) (dispersion_reference_change), the heaped cluster of 5 in r²SCAN+rVV10 (unconfirmed_state) and the flat cluster in HSE06+D3(BJ) (lost_charge_order)."]}, "run_times": ["relaxations with a learned potential, and not DFT, 4 runs (126 atoms): 1 to 58 s each on one shared H100.", "search for a cluster's structures on the learned potential PET-MAD-S v1.6.0 (126 atoms): 1,706 s on 8 vCPUs (Intel Xeon).", "search for a cluster's structures on the learned potential PET-OMat-S v1.0.0 (126 atoms): 1,125 s on 8 vCPUs (AMD EPYC).", "r²SCAN+rVV10 points of a first look at a cluster (first steps chosen on PET-MAD-S v1.6.0, corrected to them), in the DFT code, 6 runs (126 atoms): 646 to 1,333 s each on 8 vCPUs (AMD EPYC 9755, Intel Xeon).", "r²SCAN+rVV10 points of a first look at a cluster (first steps chosen on PET-OMat-S v1.0.0, corrected to them), in the DFT code, 7 runs (126 atoms): 537 to 2,439 s each on 8 vCPUs (AMD EPYC, AMD EPYC 9755, Intel Xeon).", "r²SCAN+rVV10 points of a first look at a cluster, in the DFT code, 6 runs (126 atoms): 427 to 1,817 s each on 8 vCPUs (AMD EPYC, Intel Xeon).", "r²SCAN+rVV10 points that relax a cluster (first steps chosen on PET-OMat-S v1.0.0, corrected to them), in the DFT code, 4 runs (126 atoms): 296 to 3,095 s each on 8 vCPUs (AMD EPYC, AMD EPYC 9755, Intel Xeon).", "r²SCAN+rVV10 points that relax a cluster (first steps chosen on PET-MAD-S v1.6.0, corrected to them), in the DFT code, 3 runs (126 atoms): 652 to 1,147 s each on 8 vCPUs (AMD EPYC, AMD EPYC 9755, Intel Xeon).", "r²SCAN+rVV10 points that relax a cluster, in the DFT code (126 atoms): 245 s on 8 vCPUs (Intel Xeon).", "r²SCAN+rVV10 points that relax a cluster, with the search for lower states (first steps chosen on PET-MAD-S v1.6.0, corrected to them), in the DFT code (126 atoms): 1,308 s on 16 vCPUs (Intel Xeon 6975P-C).", "r²SCAN+rVV10 points that relax a cluster, with the search for lower states (first steps chosen on PET-OMat-S v1.0.0, corrected to them), in the DFT code, 2 runs (126 atoms): 1,106 to 3,390 s each on 16 vCPUs (Intel Xeon, Intel Xeon 6975P-C).", "search for a cluster's structures at the lone adatom's depth, on the learned potential PET-MAD-S v1.6.0, 3 runs (126 atoms): 358 to 702 s each on 16 vCPUs (AMD EPYC, Intel Xeon).", "search for a cluster's structures at the lone adatom's depth, on the learned potential PET-OMat-S v1.0.0, 3 runs (126 atoms): 381 to 419 s each on 16 vCPUs (AMD EPYC).", "r²SCAN+rVV10 points of a first look at a cluster (first steps chosen on PET-MAD-S v1.6.0, corrected to them), in the DFT code, 9 runs (126 atoms): 31 to 66 s each on one H100.", "r²SCAN+rVV10 points of a first look at a cluster (first steps chosen on PET-OMat-S v1.0.0, corrected to them), in the DFT code, 10 runs (126 atoms): 27 to 38 s each on one H100.", "r²SCAN+rVV10 points that relax a cluster (first steps chosen on PET-MAD-S v1.6.0, corrected to them), in the DFT code, 2 runs (126 atoms): 98 to 106 s each on one H100.", "PBEsol points that relax a cluster, with the search for lower states (first steps chosen on PET-OMat-S v1.0.0, corrected to them), in the DFT code (126 atoms): 1,743 s on 16 vCPUs (Intel Xeon).", "rev-vdW-DF2 points that relax a cluster, with the search for lower states (first steps chosen on PET-OMat-S v1.0.0, corrected to them), in the DFT code (126 atoms): 762 s on 16 vCPUs (Intel Xeon).", "HSE06+D3(BJ) single point of a cluster on its slab, with the search for lower states, in the DFT code, 2 runs (126 atoms): 298 to 509 s each on one H100.", "r²SCAN+rVV10 single points of a cluster lifted off its slab, with the search for lower states, in the DFT code, 2 runs (6 atoms): 893 to 1,093 s each on 8 vCPUs (AMD EPYC, AMD EPYC 9755).", "PBEsol points that relax a cluster, with the search for lower states (first steps chosen on PET-MAD-S v1.6.0, corrected to them), in the DFT code (126 atoms): 685 s on 16 vCPUs (AMD EPYC 9755).", "rev-vdW-DF2 points that relax a cluster, with the search for lower states (first steps chosen on PET-MAD-S v1.6.0, corrected to them), in the DFT code (126 atoms): 414 s on 16 vCPUs (AMD EPYC)."]}